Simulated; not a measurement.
{"formula": "CuNiSe4", "space_group": "P2_1/c", "property": "magnetocrystalline anisotropy and orbital moments", "method": {"name": "r²SCAN with spin–orbit coupling, in the projected form, by second variation, summed by tetrahedra, without the spins' canting", "program": "dft", "known_error": "On 20 ferromagnetic metals in our tests, given their measured structures and orders, it had the measured easy direction for 16 and the anisotropy constant within a factor of two for 10, but another order can reverse its sign. r²SCAN has no unique form for spins that can tilt. On 60 random magnets with small cells, in the DFT code but with smearing, older PAW data and coarser k-meshes, the spin–orbit part in its multicollinear form, which we trust less, differed from the projected form's by a median of 21%, and had the other sign for 6."}, "notes": ["In the calculated order, spins are opposed in all of the Ni–Ni pairs at 4.29 Å and in none at 6.07 Å. The real crystal's pattern can be another.", "The anisotropy is for 0 K, and includes the dipolar energy. We haven't tested the orbital moments against measurements.", "The remaining notes are on the crystal's structure and ground state.", "Without a U, r²SCAN can turn an insulating sulfide or selenide with moments into a metal, as r²SCAN did GaV₄S₈ in our tests, though most such metals had no gap in HSE06 either.", "r²SCAN can give a metal moments that are too large, or that the real one lacks, and can choose the wrong order."], "values": {"anisotropy_constant_MJ_per_m3": 0.029, "anisotropy_energy_meV_per_magnetic_atom": 0.02, "easy_axis": "[−0.98 0 1]", "hard_axis": "[101]", "direction_is_clear_of_the_k_point_error": true, "orbital_moments_μB": {"spins along [−0.98 0 1]": {"Ni": 0.067}, "spins along b": {"Ni": 0.064}}}, "structure": {"cell": {"a": 6.077, "b": 6.068, "c": 6.059, "beta": 90.49}, "sites": [["Cu", "2a", 0, 0, 0], ["Ni", "2d", 0.5, 0, 0.5], ["Se", "4e", 0.1163, 0.1088, 0.3901], ["Se", "4e", 0.3927, 0.6163, 0.384]], "relaxed_in": "r²SCAN", "starting_structure": "a guess, made by putting other elements into another crystal's structure, and relaxing or resizing it with learned potentials"}, "ground_state": {"method": "r²SCAN", "program": "dft", "energy_above_hull_meV_per_atom": 0, "magnetic_order": "antiferromagnetic"}, "notes_on_the_results": {"notes": ["Spin–orbit coupling is added to the collinear state by second variation. In r²SCAN the spin moments within atomic spheres are Ni ±1.13 μB.", "The easiest direction is [−0.98 0 1]. Spins along b cost 0.0200 meV per magnetic atom more, and along [101], the hardest, 0.1142. The barrier between the first two is K = 0.0287 MJ/m³, to within about 0.0129 from the k-points and how they are summed.", "In meV per magnetic atom, the energy along b less that along [−0.98 0 1] is made of +0.0242 from spin–orbit coupling in second variation with smearing, −0.0052 from removing the smearing and +0.0010 from the dipolar fields between the atoms (without a sample's shape). Half the change in each element's spin–orbit energy is Cu −0.0163, Ni −0.0140, Se +0.0515. That splits what two elements cause together equally between them, and would add up to the first part if second order were exact.", "Orbital moments are means over a site's atoms, projected on orthogonalised (Löwdin) atomic orbitals, in second variation, and positive where parallel to the atom's spin.", "The dipolar part is summed over the spin density of the run without spin–orbit coupling. It leaves out each atom's field on itself, taking an atom to be all the points that lie nearest to it. With touching spheres as the atoms, it would be +0.0009 meV per magnetic atom, in place of +0.0010.", "In its projected form, r²SCAN sees the spin density only along the direction that is being tested, so a tilt of the spins away from that direction has no exchange field. Symmetry lets the spins cant when they lie along some of these directions. The projected form leaves out the energy of that canting, which can exceed the whole anisotropy, and reverse its sign.", "The finest k-mesh has 1,536 points. The directions' energies are summed on it by tetrahedra, which have no smearing but converge more slowly with the k-mesh. The density, the spin and orbital moments and the elements' shares have a Gaussian smearing of 0.1 eV. The PAW data and the cutoff, of 528 eV, are the defaults of the DFT code."]}, "run_times": {"this_property": ["r²SCAN single point (12 atoms, 192 k-points, spin-polarised): 75 s on 16 vCPUs (Intel Xeon).", "NumPy and SciPy, dipolar sum over the spin density: 8 s on 16 vCPUs (Intel Xeon).", "r²SCAN single point with force-theorem magnetic anisotropy, continued from the converged state (12 atoms, 192 k-points, 1,536-point k-mesh for the non-self-consistent bands, spin-polarised): 13 min on 16 vCPUs (Intel Xeon).", "Together these used 3.9 vCPU-hours."]}}